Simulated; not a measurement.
{"property": "segregation of a dopant, solute or vacancy to a planar fault", "host": "Nb", "host_structure": "bcc", "fault": "top of the slip by 1/2[1 -1 1] on (1 1 0)", "guest": "Zn on a site of Nb", "series": ["Guests on sites of Nb at the top of the slip by 1/2[1 -1 1] on (1 1 0) in bcc Nb"], "definition": "A segregation energy is that of the cell with the guest at a site, less that with it at the reference, 10.6 Å from the fault's middle. A negative one means that the fault binds the guest. The crystal has slipped by 0.50 of the vector, where its energy is highest, so a negative one lowers the barrier to slip.", "method": "r²SCAN, with plane waves and PAW, in a fixed periodic cell of 108 sites, in which the faults lie 21 Å apart and the guest 9.3 Å from its images. The learned potential PET-MAD, which knows no charge, relaxed 15 starts, with the guest or its neighbours pushed off each site. r²SCAN relaxed every atom, from each ideal site, keeping each start's symmetry, with each atomic plane's centre held sideways. The plane waves faded out smoothly about a cutoff of 360 eV, with Gaussian smearing of 0.2 eV, and energies are taken to zero width. It was relaxed on 4×3×1 k-points, and its energy is on 7×6×2 (generalised). The DFT code's search for lower electronic states ran on each final structure, on the coarser mesh, and included magnetic ones. PBEsol and RPBE repeated the main sites as single points on r²SCAN's structures, at 300 and 300 eV. The structures were scaled by 0.991 for PBEsol and 1.008 for RPBE, which brings the pure host to that functional's own volume. There is no spin–orbit coupling, and no vibration or temperature. Neighbours are listed out to 3.49 Å, or to 1.22 times the nearest one's distance if that is more.", "known_errors": "These segregation energies haven't been checked against measurements. Wider or longer cells, or denser k-meshes, moved the energies of ten substitutional solutes in nonmagnetic elemental metals by 0.005 eV (5%) on average, and at most by 0.02. Larger cells weren't tried in compounds. A search with three times the starts and no symmetry changed one of 13 cases drawn at random, none of them an interstitial, by over 0.01 eV. That was Ni in TiN, by 0.06, which can leave its site in several directions. A metal's expansion is an estimate, corrected by the finer mesh's stress and a guessed stiffness, and can differ by 0.05 Å from its relaxed structure's.", "segregation_energy_on_the_site_nearest_the_fault's_middle_eV": {"r2SCAN": -0.028, "PBEsol": -0.026, "RPBE": -0.03}, "agreement": "The methods agree on the sign. They span 0.004, or 14% of their mean size.", "sites": [{"height_ang": -1.25, "segregation_energy_eV": {"r2SCAN": -0.028, "PBEsol": -0.026, "RPBE": -0.03}, "r2SCAN": {"without_the_guest": {"neighbours_ang": "4 Nb at 2.861, 2 Nb at 2.868, 2 Nb at 2.882, 2 Nb at 3.304, 2 Nb at 3.310", "bader_charge_e": -0.02}, "neighbours_ang": "1 Nb at 2.787, 1 Nb at 2.794, 1 Nb at 2.814, 1 Nb at 2.835, 2 Nb at 2.878, 1 Nb at 2.887, 1 Nb at 2.892, 2 Nb at 3.192, 1 Nb at 3.229, 1 Nb at 3.248", "move_off_the_site_ang": 0.15, "bader_charge_e": -0.72, "segregation_on_the_coarser_mesh_eV": -0.038}}, {"height_ang": -3.6, "segregation_energy_eV": {"r2SCAN": 0.094, "PBEsol": 0.103, "RPBE": 0.087}, "r2SCAN": {"without_the_guest": {"neighbours_ang": "2 Nb at 2.846, 4 Nb at 2.861, 2 Nb at 2.868, 2 Nb at 3.291, 2 Nb at 3.304, 2 Nb at 3.310", "bader_charge_e": 0.02}, "neighbours_ang": "2 Nb at 2.856, 3 Nb at 2.864, 3 Nb at 2.878, 1 Nb at 3.255, 2 Nb at 3.267, 2 Nb at 3.278, 1 Nb at 3.287", "move_off_the_site_ang": 0.01, "bader_charge_e": -0.67, "segregation_on_the_coarser_mesh_eV": 0.093}}, {"height_ang": -5.91, "segregation_energy_eV": {"r2SCAN": 0.039}, "r2SCAN": {"without_the_guest": {"neighbours_ang": "2 Nb at 2.846, 6 Nb at 2.862, 2 Nb at 3.291, 4 Nb at 3.305", "bader_charge_e": 0.01}, "neighbours_ang": "3 Nb at 2.860, 4 Nb at 2.864, 1 Nb at 2.872, 2 Nb at 3.271, 3 Nb at 3.279, 1 Nb at 3.293", "move_off_the_site_ang": 0.02, "bader_charge_e": -0.71, "segregation_on_the_coarser_mesh_eV": 0.049}}, {"height_ang": -8.25, "segregation_energy_eV": {"r2SCAN": -0.003}, "r2SCAN": {"without_the_guest": {"neighbours_ang": "8 Nb at 2.862, 6 Nb at 3.305", "bader_charge_e": 0.0}, "neighbours_ang": "3 Nb at 2.866, 5 Nb at 2.873, 4 Nb at 3.279, 2 Nb at 3.285", "move_off_the_site_ang": 0.01, "bader_charge_e": -0.72, "segregation_on_the_coarser_mesh_eV": 0.003}}, {"height_ang": -10.59, "role": "the reference", "stands_at_eV": 0.0, "r2SCAN": {"without_the_guest": {"neighbours_ang": "8 Nb at 2.861, 6 Nb at 3.304", "bader_charge_e": 0.0}, "neighbours_ang": "2 Nb at 2.864, 2 Nb at 2.869, 4 Nb at 2.875, 4 Nb at 3.276, 2 Nb at 3.280", "move_off_the_site_ang": 0.0, "bader_charge_e": -0.72}}], "change_in_the_fault's_energy_for_each_percent_of_those_sites_mJ_per_m2": {"about": "It's an estimate for dilute guests spread at random, with no segregation. One part sums the energies on the 6 atomic planes of Nb nearest the fault, and is uncertain by about 0.6, from the reference alone. The other is from the fault's own stress, as each per cent changes the lattice by −0.067%, taken as alike along all axes.", "r2SCAN": 3.1, "its_parts": {"from_the_sites": 4.3, "from_the_lattice": -1.3}}, "relaxation_volume_at_the_reference_from_the_cell's_pressure_r2SCAN_ang3": -3.6, "clean_fault_r2SCAN": {"energy_mJ_per_m2": 670, "expansion_along_the_normal_ang": 0.15, "volume_for_each_site_ang3": 18.16}, "perfect_crystal_r2SCAN": {"space_group": "Im-3m (229)", "unstrained_cell_to_which_the_indices_refer": {"a_ang": 3.304, "b_ang": 3.304, "c_ang": 3.304, "alpha": 90.0, "beta": 90.0, "gamma": 90.0}, "bulk_modulus_at_fixed_shape_and_sites_GPa": 174}, "structures_r2SCAN": {"about": "The atoms are those nearest the guest, in Å from it, with z along the fault's normal.", "cell_ang": [[7.629, -5.395, 0.0], [1.907, 10.79, 0.0], [-1.431, 0.0, 21.181]], "at_a_height_of_-1.25_ang": ["Zn 0.000 0.000 0.000", "Nb -1.000 -1.334 -2.233", "Nb 1.001 1.358 -2.227", "Nb 0.898 -2.661 0.172", "Nb -0.892 2.686 0.181", "Nb -2.873 0.083 0.123", "Nb 2.876 -0.067 0.121", "Nb 1.385 0.060 2.532", "Nb -1.393 -0.023 2.535", "Nb 1.897 -1.350 -2.183", "Nb -1.887 1.368 -2.183", "Nb -1.912 -2.597 0.159", "Nb 1.907 2.624 0.162", "Nb -0.476 -2.748 2.679", "Nb 0.470 2.769 2.687", "Nb 2.372 -2.665 2.621", "Nb -2.380 2.698 2.627", "Nb 0.003 0.011 -4.522", "Nb -0.020 -4.022 -2.161", "Nb 0.013 4.051 -2.161", "Nb 3.832 1.351 -2.192", "Nb -3.844 -1.324 -2.188", "Nb -3.808 2.708 0.145", "Nb -4.249 0.000 2.636", "Nb -3.330 -2.722 2.660", "Nb 3.337 2.745 2.662", "Nb 0.481 -1.322 4.951", "Nb -0.491 1.347 4.954"], "at_the_reference": ["Zn 0.000 0.000 0.000", "Nb 0.958 1.351 -2.337", "Nb -0.958 -1.351 2.337", "Nb 0.962 1.351 2.341", "Nb -0.962 -1.351 -2.341", "Nb -0.953 2.713 0.000", "Nb 2.875 0.000 -0.003", "Nb 0.953 -2.713 0.000", "Nb -2.875 0.000 0.003", "Nb -1.893 1.342 2.310", "Nb 1.893 -1.342 -2.310", "Nb -1.894 1.341 -2.313", "Nb 1.894 -1.341 2.313", "Nb 1.895 2.677 -0.001", "Nb -1.895 -2.677 0.001", "Nb 0.002 0.000 -4.664", "Nb -0.002 0.000 4.664", "Nb -0.001 4.042 -2.332", "Nb 0.001 -4.042 2.332", "Nb -0.002 4.044 2.329", "Nb 3.814 1.344 2.330", "Nb -3.814 -1.344 -2.330", "Nb 0.002 -4.044 -2.329", "Nb 3.816 1.345 -2.330", "Nb -3.816 -1.345 2.330", "Nb 3.815 -2.697 0.000"]}, "run_times": ["r²SCAN relaxation of the perfect crystal, in the DFT code (1 atoms): 10 s on 8 vCPUs (AMD EPYC).", "r²SCAN single points of the perfect crystal, in the DFT code (9 atoms): 92 s on 8 vCPUs (AMD EPYC).", "r²SCAN relaxations and single points along a slip, in the DFT code (9 atoms): 544 s on 16 vCPUs (AMD EPYC).", "a search of a guest's sites and forms on the learned potential PET-MAD (108 atoms): 37 s on 16 vCPUs (AMD EPYC).", "r²SCAN runs of the wide cell without a guest, in the DFT code, 2 runs (108 atoms): 254 to 439 s each on 16 vCPUs (AMD EPYC).", "r²SCAN relaxation and single point of a guest at one site, in the DFT code, 5 runs (108 atoms): 1,331 to 3,386 s each on 16 vCPUs (Intel Xeon, Intel Xeon 6975P-C).", "PBEsol search for the perfect crystal's volume, in the DFT code (1 atoms): 4 s on 8 vCPUs (AMD EPYC).", "PBEsol single points on r²SCAN's structures, in the DFT code, 3 runs (108 atoms): 544 to 660 s each on 16 vCPUs (Intel Xeon 6975P-C).", "RPBE search for the perfect crystal's volume, in the DFT code (1 atoms): 4 s on 8 vCPUs (AMD EPYC).", "RPBE single points on r²SCAN's structures, in the DFT code, 3 runs (108 atoms): 637 to 732 s each on 16 vCPUs (AMD EPYC 9755, Intel Xeon 6975P-C)."]}